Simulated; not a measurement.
{"film": "amorphous In–Ga–Zn oxide (In:Ga:Zn = 2:1:3)", "defect": "one added F", "series": "Added F atoms in amorphous In–Ga–Zn oxide (In:Ga:Zn = 2:1:3), from site to site", "method": "Plane-wave PAW DFT in our DFT code, at the one k-point (¼, ¼, ¼) and at the film's own fixed lattice. r²SCAN found the structures, with the middle of a smooth cutoff at 330 eV in the searches and then at 540 eV. HSE06, DD-PBE0 and HISS are single points at those structures, at 510 eV. DD-PBE0 has 1/ε∞ = 0.26 of exact exchange, by the film's calculated ε∞, and HISS is a double range-separated hybrid. An even number of electrons was relaxed without spin, and then tested for a lower magnetic state in r²SCAN, but not in the hybrids. \"HSE06, relaxed\" is no single point, but has each structure converged again in HSE06. At each charge DFT relaxed starting structures about the site. Where a first round of those gave a form of the wanted sort, with an even number of electrons, a learned potential proposed more. The lowest form of that sort was taken, which needn't be the lowest in the cell. Where hops were searched, it then settled, step by step, into any lower minimum that it reaches with its charge kept, either over less than 0.2 eV or, if that minimum is no hop away, by a way no higher than its lowest hop. The film wasn't annealed about it. Only the ion F⁻ was searched, between the film's atoms or in the place of an O that it pushes out. The first starts lay within about 3.5 Å of the chosen O, and were followed wherever they relaxed to. A hop moves the defect by over 1.5 Å, or changes which anions are bonded to each other. It keeps its charge all the way, and in r²SCAN has a barrier back of at least 0.15 eV. Ways on which the charge leaves for a band weren't aimed at, and don't count. A move of under 2.5 Å counts only if the ion both loses a metal and gains one. Changing places with an O was hardly searched. A hop may only cross the void that it's in, and leaving that can take several times as much, so the lowest doesn't show how mobile it is. A hop's barrier is r²SCAN's highest saddle over the start, with no zero-point energy or correction for images. Where it has several, those within 0.1 eV of that one were tested too, and some lower ones, as where its prefactor is large. Its rate adds the waiting time over any of them that lengthens the wait by a quarter or more in some method. An untested one may still be the slowest. A rate is along that one way, and counts no time in any minimum but the start. A hop's end may fall further. A single hop may be undone, so these aren't the activation energies of diffusion. Climbing-image nudged elastic bands (NEBs) ran towards the likeliest neighbouring minima. A saddle was sought at each hump, and any that converged was relaxed down both sides, until saddles, or NEBs with no hump, joined the two ends, or a few rounds had run. The lowest hops found are given, with each sort of end in turn. Rates are from harmonic transition-state theory with quantum modes and no thermal expansion, times Skodje and Truhlar's tunnelling factor for a parabolic barrier. A prefactor is one saddle's rate divided by exp(−barrier/kT), so it includes the zero-point energy, which the barrier leaves out. Every method's rate has r²SCAN's prefactor, in which any other mode within 15 cm⁻¹ of zero counts as 15. The modes are the whole cell's, at the lower cutoff. Structures and charges are r²SCAN's. A way that was still unjoined after a few rounds of NEBs was dropped, unless those put it under every joined hop, in which case more were run. In, Ga and Zn count as bonded to O, F or N within 2.65, 2.35 and 2.5 Å, and to Cl within 0.35 more. Two anions are bonded within 2.1 Å, or 2.3 with Cl. A metal's count of O leaves out an added O₂. Its bond to O is broken or made if it passes that length by 0.15 Å on both sides.", "film's_making": "The film is modelled by 7 cubic, periodic and stoichiometric cells of 162 atoms, with no surface and no hydrogen of their own. A learned potential cooled each from a melt, at 10 K/ps from 1,900 to 700 K, at no pressure. 3 more of this film's cells were dropped for beginning to crystallise. r²SCAN relaxed the cells to zero pressure, though a cube keeps a shear stress of about 1 GPa, and aged them: it put a vacancy (neutral, and +2) or a proton at each O, or a hydride beside each metal atom, relaxed, undid that and relaxed again, and kept any form that was over 0.04 eV lower with no O–O or metal–metal bond. A wider search can still find lower ones. A sputtered or ALD film isn't made so, and its structure may differ.", "known_errors": "At 14 sites of seven such defects in two compositions, r²SCAN's search was repeated with about twice the starts and paths. Two, of F and Cl in an O's place, found lower starts and hadn't ended. Of the others' 14 lowest barriers, eight stayed within 0.05 eV, and six fell, by 3 to 23%, so a lower hop is often missed. Converged again in cells four times as large, in r²SCAN at the lower cutoff, 13 barriers moved by 0.06 eV (root mean square; 4% of their mean), and one of them by about 20%. Another, which moves 26 atoms, didn't converge there. At the same structures, 94 r²SCAN barriers, none of them O₂'s, differed in VASP by 0.05 eV (root mean square; 4% of their mean), and the oxide ion's by 9%. Against the RPA at the same structures, 131 barriers of F, Cl, N₂ and the oxide ion differed by 8% in r²SCAN, 4% in HSE06, 5% in DD-PBE0 and 14% in HISS (root mean squares, over their mean of 1.3 eV). These defects' prefactors weren't tested, and nor was the harmonic approximation.", "lab_check": "We know of no measured barrier or rate that is surely this defect's, so these values are unchecked.", "cell": {"atoms": "In24 Ga12 Zn36 O90", "side_Å": 12.69, "film's_density_g/cm³": 6.06}, "site": "cell 3, site 121, an O that was chosen at random, apart from its cell's others", "charges": [{"charge": "−1", "start": {"it_is": "a fluoride ion", "its_anions": [{"atom": "F", "its_metals_(and_how_many_O_each_has)": "In at 2.15 Å (5 O), In at 2.17 Å (4 O), In at 2.62 Å (4 O)", "Bader_charge_e": -0.8}]}, "search": "21 relaxations at neighbouring places, 25 NEBs and 24 saddles, some of which may be the same", "hops": [{"hop": "F moves to another place", "its_move_Å": 2.97, "its_metals": {"kept": "none", "lost": "In3", "gained": "Zn2"}, "saddles_on_the_way": 1, "film's_change": {"furthest_move": "F by 2.97 Å", "move_over_0.5_Å": "1 F"}, "saddle": {"its_unstable_mode_moves_most": "F", "its_anions": [{"atom": "F", "its_metals_(and_how_many_O_each_has)": "Zn at 2.28 Å (4 O), In at 2.41 Å (4 O), In at 2.49 Å (4 O)", "Bader_charge_e": -0.83}], "atoms_within_3.5_Å_of_the_moving_F_xyz": "F 0.00 0.00 0.00; Zn -0.71 -1.94 -0.97; In -0.10 1.50 1.88; In 0.68 1.99 -1.34; O 1.47 2.03 0.56; O -0.12 -0.95 -2.47; O -1.97 0.62 1.79; Zn 1.11 -2.21 1.26; O -2.42 -1.42 0.06; Ga -1.99 -1.20 1.88; O -0.48 -2.04 2.36; O 2.76 -1.42 0.70; In 3.01 0.71 1.33; O 1.51 0.67 2.94; O -0.99 1.77 -2.75; Zn 1.63 -0.49 -2.99; In -3.37 0.69 0.14; O 0.37 -3.42 -0.12", "imaginary_wavenumber_cm⁻¹": 123}, "end": {"it_is": "a fluoride ion", "its_anions": [{"atom": "F", "its_metals_(and_how_many_O_each_has)": "Zn at 2.00 Å (4 O), Zn at 2.10 Å (4 O)", "Bader_charge_e": -0.82}]}, "end_over_the_start_eV": {"r²SCAN": 0.88, "HSE06": 0.81, "DD-PBE0": 0.81, "HISS": 0.81, "HSE06, relaxed": 0.8}, "barrier_eV": {"r²SCAN": 1.25, "HSE06": 1.25, "DD-PBE0": 1.26, "HISS": 1.35, "HSE06, relaxed": 1.24}, "barrier's_range_across_methods": {"eV": 0.11, "percent_of_their_mean": 9}, "zero-point_change_eV": -0.03, "rates": {"100 °C": {"prefactor_THz": 56.0, "log10_of_the_rate_per_second": {"r²SCAN": -3.2, "HSE06": -3.1, "DD-PBE0": -3.3, "HISS": -4.5, "HSE06, relaxed": -3.0}, "range_in_decades": 1.5}, "250 °C": {"prefactor_THz": 55.0, "log10_of_the_rate_per_second": {"r²SCAN": 1.7, "HSE06": 1.7, "DD-PBE0": 1.6, "HISS": 0.7, "HSE06, relaxed": 1.8}, "range_in_decades": 1.1}, "400 °C": {"prefactor_THz": 55.0, "log10_of_the_rate_per_second": {"r²SCAN": 4.4, "HSE06": 4.4, "DD-PBE0": 4.3, "HISS": 3.6, "HSE06, relaxed": 4.4}, "range_in_decades": 0.8}}}, {"hop": "F moves to another place", "its_move_Å": 3.88, "its_metals": {"kept": "none", "lost": "In3", "gained": "InZn"}, "saddles_on_the_way": 3, "film's_change": {"furthest_move": "F by 3.88 Å", "move_over_0.5_Å": "1 F, 3 O and 1 Zn", "bonds_broken": "2 In–O and 1 Zn–O", "bonds_made": "1 In–O and 3 Zn–O"}, "saddle": {"its_unstable_mode_moves_most": "O", "its_anions": [{"atom": "F", "its_metals_(and_how_many_O_each_has)": "Zn at 1.92 Å (3 O), In at 2.09 Å (5 O)", "Bader_charge_e": -0.79}], "moving_O's_metals": "In at 1.98 Å (4 O), In at 2.06 Å (5 O)", "atoms_within_3.5_Å_of_the_moving_O_xyz": "O 0.00 0.00 0.00; In 0.53 0.82 -1.73; In -0.24 0.13 2.04; O -2.12 -0.72 1.78; O -0.04 -1.85 -2.50; O 1.71 -0.52 2.62; In -3.17 -0.51 -0.09; O 0.92 2.84 -1.45; O -0.46 2.16 2.57; O -1.02 0.63 -3.22; O -2.23 -2.63 -0.21", "imaginary_wavenumber_cm⁻¹": 104}, "end": {"it_is": "a fluoride ion", "its_anions": [{"atom": "F", "its_metals_(and_how_many_O_each_has)": "Zn at 1.92 Å (3 O), In at 2.10 Å (5 O)", "Bader_charge_e": -0.79}]}, "end_over_the_start_eV": {"r²SCAN": 1.13, "HSE06": 1.12, "DD-PBE0": 1.13, "HISS": 1.21}, "barrier_eV": {"r²SCAN": 1.36, "HSE06": 1.29, "DD-PBE0": 1.29, "HISS": 1.29, "HSE06, relaxed": 1.28}, "barrier's_range_across_methods": {"eV": 0.07, "percent_of_their_mean": 6}, "zero-point_change_eV": 0.01, "rates": {"100 °C": {"prefactor_THz": 4.6, "log10_of_the_rate_per_second": {"r²SCAN": -5.7, "HSE06": -4.7, "DD-PBE0": -4.7, "HISS": -4.8, "HSE06, relaxed": -4.7}, "range_in_decades": 1.0}, "250 °C": {"prefactor_THz": 4.9, "log10_of_the_rate_per_second": {"r²SCAN": -0.4, "HSE06": 0.3, "DD-PBE0": 0.3, "HISS": 0.3, "HSE06, relaxed": 0.3}, "range_in_decades": 0.7}, "400 °C": {"prefactor_THz": 5.1, "log10_of_the_rate_per_second": {"r²SCAN": 2.5, "HSE06": 3.1, "DD-PBE0": 3.1, "HISS": 3.0, "HSE06, relaxed": 3.1}, "range_in_decades": 0.5}}, "notes": ["At the end, relaxing in HSE06 led to another structure, with a move of 0.8 Å, so that has no value."]}], "barriers_of_the_other_hops_that_were_found,_in_r²SCAN_at_the_lower_cutoff_eV": [1.93, 1.99, 2.0, 2.39]}], "note_on_the_runs": "A run of rough relaxations has up to four, with the time of all and the steps of the longest.", "run_times": ["rough r²SCAN relaxations of a search, in our DFT code, 6 runs (163 atoms): 277 to 844 s each on 4 vCPUs (AMD EPYC, AMD EPYC 9755, Intel Xeon).", "rough r²SCAN bands, with their saddles and descents, in our DFT code, 25 runs (163 atoms): 159 to 2,388 s each on 4 vCPUs (AMD EPYC, AMD EPYC 9755, Intel Xeon).", "r²SCAN saddle search and single point, in our DFT code, 2 runs (163 atoms): 212 to 313 s each on 8 vCPUs (AMD EPYC).", "single points in HSE06, DD-PBE0, HISS, with the search for lower states, in our DFT code (163 atoms): 1,081 s on 16 vCPUs (AMD EPYC 9755).", "HSE06 saddle search and single point, in our DFT code, 2 runs (163 atoms): 30 to 36 s each on one H100.", "r²SCAN relaxation and single point, in our DFT code, 2 runs (163 atoms): 175 to 183 s each on 8 vCPUs (AMD EPYC).", "single points in HSE06, DD-PBE0, HISS, with the search for lower states, in our DFT code, 3 runs (163 atoms): 38 to 84 s each on one H100.", "HSE06 relaxation and single point, in our DFT code, 2 runs (163 atoms): 25 to 28 s each on one H100.", "the whole cell's rough r²SCAN force constants, by finite differences, in our DFT code, 3 runs (163 atoms): 206 to 275 s each on one H100."]}